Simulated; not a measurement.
{"series": "Adsorption of the compounds MCl3 on bare monoclinic HfO₂(-111)", "what_changes": "the central atom M", "about": "These values are gathered from the members' own records, and the series may have further members that aren't given here. A pair of members is compared in the methods that have both. The methods disagree on it if two put it in opposite orders, each by more than any stated margin, and it's otherwise too close to tell if one is within that margin. Signs are counted likewise. A percentage is null where the mean size is within the margin. Agreement between methods doesn't show that they're right.", "quantities": [{"quantity": "adsorption energy, in eV", "methods_and_checks": ["Plane-wave PAW DFT, with one adsorbate in a periodic slab's cell. A learned potential proposed the poses, r²SCAN+rVV10 relaxed the best, and the other functionals took its lowest structure, which they relaxed again on metals and left as it was elsewhere, so another form may be lower in them. Each value is for the lowest structure found in which the adsorbate stays whole, counted from the clean slab and the free adsorbate, and is negative for binding. A member that reacted in every start, or in effect in its lowest structure, is missing. Reactions weren't searched for and no barrier was calculated, so a member with no remark on a lower product may be only metastable too. Members can also differ in their cell, as each one's coverage shows, and unlike surfaces in their slab's thickness and in how fully they're ended."], "members": [{"member": "BCl3", "note": "0.8 per nm²; B bonded to the surface's O at 1.37 Å; its class is unchecked against measurements", "r²SCAN+rVV10": -2.95, "rev-vdW-DF2": -2.57, "RPBE-D3": -2.29, "HSE06-D3": -3.12, "ωB97M-V": -3.07}, {"member": "AlCl3", "note": "0.8 per nm²; Al bonded to the surface's O at 1.74 Å; counted from the monomer, though its vapour can be largely dimers; its class is unchecked against measurements", "r²SCAN+rVV10": -3.6, "rev-vdW-DF2": -3.15, "RPBE-D3": -2.93, "HSE06-D3": -3.79, "ωB97M-V": -3.7}, {"member": "PCl3", "note": "0.8 per nm²; Cl bonded to the surface's Hf at 2.65 Å; the search also met a lower product of a reaction, at -3.11 eV in r²SCAN+rVV10; its class is unchecked against measurements", "r²SCAN+rVV10": -1.12, "rev-vdW-DF2": -0.9, "RPBE-D3": -0.64, "HSE06-D3": -1.26, "ωB97M-V": -1.12}, {"member": "GaCl3", "note": "0.8 per nm²; Ga bonded to the surface's O at 1.82 Å; counted from the monomer, though its vapour can be largely dimers; its class is unchecked against measurements", "r²SCAN+rVV10": -3.06, "rev-vdW-DF2": -2.58, "RPBE-D3": -2.35, "HSE06-D3": -3.2, "ωB97M-V": -3.13}, {"member": "InCl3", "note": "0.8 per nm²; Cl bonded to the surface's Hf at 2.70 Å; counted from the monomer, though its vapour can be largely dimers; its class is unchecked against measurements", "r²SCAN+rVV10": -3.06, "rev-vdW-DF2": -2.54, "RPBE-D3": -2.25, "HSE06-D3": -3.16, "ωB97M-V": -3.15}], "agreement": {"margin": 0.05, "all methods": {"on_each_member's_sign": {"agree": 5, "disagree": 0}, "on_each_pair's_order": {"agree": 7, "disagree": 0, "too_close_to_tell": 3}}, "rev-vdW-DF2 against r²SCAN+rVV10": {"on_each_member's_sign": {"agree": 5, "disagree": 0}, "on_each_pair's_order": {"agree": 7, "disagree": 0, "too_close_to_tell": 3}, "mean_difference": 0.41, "mean_absolute_difference_as_percent_of_the_mean_size": 14.9, "mean_absolute_difference_in_changes_between_members_as_percent_of_their_mean_size": 13.8}, "RPBE-D3 against r²SCAN+rVV10": {"on_each_member's_sign": {"agree": 5, "disagree": 0}, "on_each_pair's_order": {"agree": 8, "disagree": 0, "too_close_to_tell": 2}, "mean_difference": 0.666, "mean_absolute_difference_as_percent_of_the_mean_size": 24.1, "mean_absolute_difference_in_changes_between_members_as_percent_of_their_mean_size": 14.0}, "HSE06-D3 against r²SCAN+rVV10": {"on_each_member's_sign": {"agree": 5, "disagree": 0}, "on_each_pair's_order": {"agree": 8, "disagree": 0, "too_close_to_tell": 2}, "mean_difference": -0.148, "mean_absolute_difference_as_percent_of_the_mean_size": 5.4, "mean_absolute_difference_in_changes_between_members_as_percent_of_their_mean_size": 4.1}, "ωB97M-V against r²SCAN+rVV10": {"on_each_member's_sign": {"agree": 5, "disagree": 0}, "on_each_pair's_order": {"agree": 9, "disagree": 0, "too_close_to_tell": 1}, "mean_difference": -0.076, "mean_absolute_difference_as_percent_of_the_mean_size": 2.8, "mean_absolute_difference_in_changes_between_members_as_percent_of_their_mean_size": 5.3}}}]}